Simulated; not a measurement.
{"series": "Pairs of an interstitial H with a defect on a site of Mg in rock-salt MgO, at the charge +2", "what_changes": "the partner", "about": "These values are gathered from the members' own records, and the series may have further members that aren't given here. A pair of members is compared in the methods that have both. The methods disagree on it if two put it in opposite orders, each by more than any stated margin, and it's otherwise too close to tell if one is within that margin. Signs are counted likewise. A percentage is null where the mean size is within the margin. Agreement between methods doesn't show that they're right.", "quantities": [{"quantity": "the relaxation volume with the Fermi level tied to the conduction band's edge, in Å³", "methods_and_checks": ["Plane-wave PAW DFT, from supercells' stresses, with each method on its own lattice. Against measurements, and as a share of their mean size, HSE06 missed the volumes of 12 dopants in Si, Ge, GaAs and diamond by 20% on average, the pressure shifts of 16 levels in Si, Ge, GaAs and InP by 19%, and the traceless dipoles of 6 defects in Si and diamond by 26%, with every clear sign right. Most of those levels' shifts are largely the band's own. No other host was checked, and so no oxide or nitride."], "members": [{"member": "Al on a site of Mg", "note": "In the search this pair lay above its separated parts at every Fermi level, so it isn't bound, and would last only while they can't move.", "HSE06": 23.4, "DD-r²SCAN": 23.2, "r²SCAN": 22.7}, {"member": "B on a site of Mg", "HSE06": 27.7, "DD-r²SCAN": 27.1, "r²SCAN": 26.7}, {"member": "Ga on a site of Mg", "note": "In the search this pair lay above its separated parts at every Fermi level, so it isn't bound, and would last only while they can't move.", "HSE06": 26.3, "DD-r²SCAN": 25.9, "r²SCAN": 25.6}, {"member": "Sc on a site of Mg", "note": "In the search this pair lay above its separated parts at every Fermi level, so it isn't bound, and would last only while they can't move.", "HSE06": 31.6, "DD-r²SCAN": 31.5, "r²SCAN": 30.8}], "agreement": {"margin": 0.7, "all methods": {"on_each_member's_sign": {"agree": 4, "disagree": 0}, "on_each_pair's_order": {"agree": 6, "disagree": 0}}, "DD-r²SCAN against HSE06": {"on_each_member's_sign": {"agree": 4, "disagree": 0}, "on_each_pair's_order": {"agree": 6, "disagree": 0}, "mean_difference": -0.325, "mean_absolute_difference_as_percent_of_the_mean_size": 1.2, "mean_absolute_difference_in_changes_between_members_as_percent_of_their_mean_size": 6.5}, "r²SCAN against HSE06": {"on_each_member's_sign": {"agree": 4, "disagree": 0}, "on_each_pair's_order": {"agree": 6, "disagree": 0}, "mean_difference": -0.8, "mean_absolute_difference_as_percent_of_the_mean_size": 2.9, "mean_absolute_difference_in_changes_between_members_as_percent_of_their_mean_size": 3.8}}}]}